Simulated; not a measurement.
{"formula": "Sc3Al4", "space_group": "Immm", "property": "orbital make-up of the electronic states", "method": {"name": "r²SCAN, with Löwdin's projections of the states", "program": "our DFT code", "known_error": "In our tests on 61 crystals, our DFT code and VASP agreed within 0.05 eV on a centre and 1 point on a share nine times in ten, but another choice of orbitals often changes a share by 10 to 60% of itself, and typically moves a centre by 0.1 eV, or by 0.3 for an early metal's d and 0.7 for a metal's p."}, "notes": ["Our DFT code projects the states on free atoms' orbitals, made orthogonal by Löwdin's method, and our own script averages over energy, so counts and shares are approximate.", "A shell's centre is the mean energy of the middle 80% of its filled states, over all its element's atoms, and its marks are the means around their 10% and 90% points. Its count includes its share of the bonds, so a formally empty shell has one too.", "Energies are from the Fermi level, and states are counted down to −17 eV. A shell may have gaps between its marks, so its centre is a mean and needn't be a level. Weight in a distant band can pull a mark far out, and the centre too.", "Densities of states are of both spins, and are converged to about 5%, except beside narrow peaks and in dips. Those at the Fermi level are averaged over about 0.1 eV, so beside a steep edge they take in its tail.", "The rest of the states lies in shells that aren't named, such as most elements' outer s, or in no orbital, as between the atoms. Most metals' empty p shells aren't projected on, so their neighbours' counts and shares take in part of that weight.", "The d shell of Sc is wide enough to take in part of the neighbours' states, so its weight in the filled states and at the Fermi level can be too high."], "caution": "The crystal's structure or ground state is in some doubt; see the notes after the results.", "values": {"filled_shells": {"Sc 3d": {"electrons_per_atom": 1.9, "centre_eV": -1.45, "lower_mark_eV": -4.5, "upper_mark_eV": -0.2}, "Al 3p": {"electrons_per_atom": 2.4, "centre_eV": -2.85, "lower_mark_eV": -6.4, "upper_mark_eV": -0.8}}, "states_at_the_fermi_level_per_eV_per_atom": 0.51, "mean_states_per_eV_per_atom_in_ranges_from_the_fermi_level": {"−1.5 to 0 eV": 0.57, "−0.3 to 0 eV": 0.55, "0 to 0.3 eV": 0.57, "0 to 1.5 eV": 0.56}, "shares_at_the_fermi_level_percent": {"Sc 3d": 68, "Al 3p": 23, "the rest": 9}, "states_at_the_fermi_level_per_eV_per_atom_of_its_element": {"Sc 3d": 0.81, "Al 3p": 0.21}}, "structure": {"cell": {"a": 3.259, "b": 4.387, "c": 18.89}, "sites": [["Sc", "2a", 0, 0, 0], ["Sc", "4j", 0.5, 0, 0.3009], ["Al", "4i", 0, 0, 0.4323], ["Al", "4j", 0.5, 0, 0.1424]], "relaxed_in": "r²SCAN", "starting_structure": "a guess, made by putting other elements into a known structure and scaling its cell"}, "ground_state": {"method": "r²SCAN", "program": "our DFT code", "energy_above_hull_meV_per_atom": 35, "magnetic_order": "ferromagnetic", "kind_of_order_is_decided_in_this_method": false}, "notes_on_the_results": {"notes": ["Within 1.5 eV of the Fermi level the density of states, per eV and atom and averaged over about 0.1 eV, is highest (0.77) at the upper end of that range. Within 1.5 eV of the Fermi level it is lowest (0.46) at +0.80 eV.", "The remaining notes are on the crystal's structure and ground state.", "The magnetic order is undecided, since the lowest states are too close to rank with confidence. DFT often gives a metal weak moments that the real one lacks, so this one's may not be real."]}, "run_times": {"this_property": ["Our DFT code, r²SCAN single point with density of states (7 atoms, 11×11×11 k-mesh, 20×20×20 k-mesh for the density of states, spin-polarised): 51 s on 16 vCPUs (AMD EPYC)."]}}